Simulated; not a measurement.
{"material": "P6₃/mmc Ru(0001) on Fm-3m Tl₂PtCl₆(111)", "family": "metals on semiconductors and insulators", "design": {"substrate": "Tl2PtCl6", "film": "Ru", "fit": 1}, "method": "One abrupt interface between two stoichiometric slabs in vacuum, at 0 K, with the film strained to the substrate. Indices are on the axes of each space group's standard setting. Each crystal was relaxed beforehand in r²SCAN+rVV10 in VASP. The learned potential PET-MAD ranked its faces and endings, and with D3 chose the arrangement, and but for magnetic metals and some other magnets set the film's thinning and inner displacements and each slab's far face, which DFT holds as they are. r²SCAN+rVV10 in our DFT code (PAW, 480 eV, dipole correction) relaxed up to 6 Å on each side of the interface, and the same atoms of each slab alone, for up to three pairs of endings. The values are those of the pair with the highest work of separation less the cost of its two cuts, which is the potential's less what the bare slabs gain in DFT. Band edges are those of the unstrained bulk crystals in HSE06, plus any spin–orbit shift from r²SCAN in VASP, lined up by the atoms' potentials in each slab's middle, and followed to the interface along any field there.", "check_against_measurements": {"summary": "The barriers were compared with published measurements on 249 pairs, whatever face was measured and with a pair's two barriers related by its measured gap, and were 0.45 eV off for electrons and 0.53 for holes (root mean square), with the largest misses on wide gaps. Their differences between two substrates under one metal beat predicting none, though for electrons only narrowly without the gaps of over 5 eV, but those between two metals on one substrate didn't: they were 0.44 eV off against 0.38, though 70% of those measured at 0.2 eV or more had the right sign. The works were compared with those of 62 pairs, mostly from liquid drops on ceramics or glass and then raised by 28% (the median by which the solid metals' calculated surface energies exceed their liquids' measured surface tensions), and were 0.76 J/m² too high on average, most of all on nitrides, SiC and diamond, and their differences were worse than predicting none (1.04 against 0.54 J/m²). The dipole is unchecked. Where two metals' barriers were calculated to differ by 0.65 eV or more, the measured difference was typically a third of that, so a ranking of metals is the calculation's, and may not hold in real contacts. The 25 electron barriers that were calculated at 0.6 eV or less, with 1.5 eV or more for holes, were 0.5 eV too low on average. About a fifth of the library was added after this comparison: most of its magnets, ordered alloys and semimetals, every crystal of over 24 atoms, and those with Pr, Nd or a noble gas. Eleven electron barriers with those metals, seven of them Cr's, were then 0.77 eV off, or 0.43 without Cr on BN, which was 2.2 eV too low. Three more were stopped unfinished.", "properties": {"electron barrier": {"bar": "missed, with an error in a change of substrate of 0.63 eV, against a bar of 0.40 and 1.31 for predicting no change", "least_change_taken_as_resolved": "0.65 eV"}, "hole barrier": {"bar": "missed, with an error in a change of substrate of 0.80 eV, against a bar of 0.40 and 1.71 for predicting no change", "least_change_taken_as_resolved": "0.8 eV"}}, "failed": {"a barrier's change between two metals on one substrate": "an error of 0.44 eV, against a bar of 0.40 and 0.38 for predicting no change", "work of separation": "an error in a change of 1.04 J/m², against a bar of 0.45 and 0.54 for predicting no change"}}, "known_limit": "Against measurements of liquid metals on crystals with a gap, this method's works of separation did worse than predicting no change. They are those of ideal, clean faces, and can be many times the measured ones, above all on diamond, SiC and nitrides. Our DFT code often warns that a k-mesh, which is shifted off Γ, lacks the crystal's symmetry. For 107 bulk crystals with that warning, the HSE06 gaps were within 0.1 eV of VASP's. Its effect on the slabs is untested.", "warnings": ["Nothing tests how far the two crystals would react in time, or whether this interface could be grown. Other faces, endings or oxygen contents can give very different values."], "caution": "Some of these results are doubtful; see the notes after them.", "substrate": {"formula": "Tl2PtCl6", "space_group": "Fm-3m", "lattice_lengths_A": [9.698, 9.698, 9.698], "face": "(111)", "cells_in_the_ending": 1, "outer_planes_before_relaxing": "TlCl₃, Pt at 1.4 Å, TlCl₃ at 2.8 Å", "on_the_relaxed_bare_face": "each element's outermost atom lies at a depth of 0.0 Å for Cl, 0.2 Å for Tl and 1.3 Å for Pt", "hse06_gap_eV": 2.56, "r2scan_rvv10_gap_without_spin_orbit_coupling_eV": 1.67, "spin_orbit_coupling_included": true, "bare_ionisation_energy_eV": 7.46, "bare_electron_affinity_eV": 4.9}, "film": {"formula": "Ru", "space_group": "P6_3/mmc", "lattice_lengths_A": [2.699, 2.699, 4.267], "face": "(0001)", "cells_in_the_ending": 1, "outer_planes_before_relaxing": "Ru, Ru at 2.1 Å", "note": "The lattice lengths are the unstrained crystal's, and the bare levels the strained film's.", "bare_work_function_eV": 5.26}, "fit": "7 cells of Ru(0001) on 1 of Tl₂PtCl₆(111), with [41-50] along [10-1], in 40.7 Å² and 78 atoms; the film is strained by −4.0% and −4.0% in the plane and +1.9% along its normal", "values": {"electron_barrier_eV": 0.25, "hole_barrier_eV": 2.31, "work_of_separation_J_per_m2": 1.17, "shortest_distance_across_A": 2.45, "interface_dipole_eV": 0.11}, "standard_errors": {"electron_barrier_eV": 0.2, "hole_barrier_eV": 0.2, "interface_dipole_eV": 0.2}, "definitions": {"electron_barrier_eV": "The substrate's conduction edge less the Fermi level.", "hole_barrier_eV": "The Fermi level less the substrate's valence edge.", "work_of_separation_J_per_m2": "The energy to part the interface into two relaxed slabs, with the film still strained.", "shortest_distance_across_A": "The shortest distance between an atom of the substrate and one of the film.", "interface_dipole_eV": "How far joining raises the film's levels against the substrate's, from where a common vacuum level puts them.", "standard_errors": "Rough allowances for tied endings, a field in a slab, charge in r²SCAN's bands or a semimetal's gap on the k-mesh. They aren't statistical, and leave out the method's own error."}, "search": ["the learned potential PET-MAD, with D3's dispersion, relaxed 32 placings, and has a work of separation of 1.16 J/m² for this one", "Tl₂PtCl₆ ends, before relaxing and in one cell of its face, in TlCl₃, Pt at 1.4 Å, TlCl₃ at 2.8 Å", "Ru ends, before relaxing and in one cell of its face, in Ru, Ru at 2.1 Å"], "other_endings": [], "bonding": "shortest distance across 2.45 Å (Ru–Cl, the film's atom first); contacts within 1.17 times their covalent radii and 0.7 Å of both atoms' shortest: Ru–Cl 7.4 per nm² at 2.45 Å, Ru–Tl 7.4 per nm² at 3.34–3.35 Å", "structure": {"cell_A": [[6.857, 0.0, 0.0], [-3.429, 5.939, 0.0], [0.0, 0.0, 46.08]], "symbols": "Tl Cl Cl Cl Pt Cl Cl Cl Tl Tl Cl Cl Cl Pt Cl Cl Cl Tl Tl Cl Cl Cl Pt Cl Cl Cl Tl Tl Cl Cl Cl Pt Cl Cl Cl Tl Ru Ru Ru Ru Ru Ru Ru Ru Ru Ru Ru Ru Ru Ru Ru Ru Ru Ru Ru Ru Ru Ru Ru Ru Ru Ru Ru Ru Ru Ru Ru Ru Ru Ru Ru Ru Ru Ru Ru Ru Ru Ru", "substrate_atoms": 36, "positions_from_the_learned_potential_A": [[0.01, 3.96, 6.7], [5.21, 0.95, 6.6], [3.43, 4.03, 6.61], [1.66, 0.95, 6.6], [3.43, 5.94, 7.94], [-1.79, 4.99, 9.31], [-0.01, 1.9, 9.3], [1.78, 4.99, 9.3], [3.43, 1.98, 9.36], [-3.43, 5.94, 12.18], [1.78, 2.93, 12.24], [3.43, 0.08, 12.24], [5.07, 2.93, 12.24], [3.43, 1.98, 13.58], [5.07, 1.03, 14.92], [3.43, 3.88, 14.92], [1.78, 1.03, 14.92], [0.0, 3.96, 14.98], [3.43, 1.98, 17.78], [-1.65, 4.91, 17.84], [0.0, 2.06, 17.84], [1.65, 4.91, 17.84], [-0.0, 3.96, 19.18], [1.65, 3.01, 20.52], [-0.0, 5.86, 20.52], [-1.65, 3.01, 20.52], [-3.43, 5.94, 20.58], [0.01, 3.96, 23.1], [5.14, 0.88, 23.56], [3.53, 4.0, 23.56], [1.63, 1.05, 23.56], [-3.42, 5.93, 24.9], [-1.69, 5.11, 26.34], [-0.14, 1.9, 26.34], [1.87, 4.85, 26.34], [3.44, 1.98, 25.91], [0.99, 1.13, 39.48], [-0.48, 1.41, 37.37], [0.99, 1.12, 35.19], [-0.48, 1.4, 33.03], [0.98, 1.12, 30.83], [-0.48, 1.43, 28.7], [5.4, 0.28, 39.48], [3.93, 0.56, 37.37], [5.4, 0.28, 35.19], [3.94, 0.56, 33.03], [5.41, 0.27, 30.83], [3.93, 0.58, 28.77], [3.93, 4.52, 39.48], [2.46, 4.8, 37.37], [3.93, 4.52, 35.19], [2.47, 4.8, 33.03], [3.93, 4.53, 30.83], [2.44, 4.79, 28.7], [-0.48, 5.37, 39.48], [-1.95, 5.65, 37.37], [-0.48, 5.37, 35.19], [-1.95, 5.65, 33.03], [-0.48, 5.37, 30.85], [-1.92, 5.64, 28.7], [1.48, 3.67, 39.48], [0.01, 3.95, 37.37], [1.48, 3.67, 35.19], [0.01, 3.95, 33.03], [1.49, 3.68, 30.85], [0.02, 3.95, 28.8], [3.44, 1.97, 39.48], [1.97, 2.26, 37.37], [3.44, 1.97, 35.19], [1.97, 2.25, 33.03], [3.44, 1.97, 30.86], [1.99, 2.25, 28.77], [-0.97, 2.82, 39.48], [4.42, 3.1, 37.37], [-0.97, 2.82, 35.19], [4.42, 3.11, 33.03], [-0.96, 2.81, 30.86], [4.41, 3.09, 28.77]], "relaxed_positions_A": [[0.01, 3.96, 6.7], [5.21, 0.95, 6.6], [3.43, 4.03, 6.61], [1.66, 0.95, 6.6], [3.43, 5.94, 7.94], [-1.79, 4.99, 9.31], [-0.01, 1.9, 9.3], [1.78, 4.99, 9.3], [3.43, 1.98, 9.36], [-3.43, 5.94, 12.18], [1.78, 2.93, 12.24], [3.43, 0.08, 12.24], [5.07, 2.93, 12.24], [3.43, 1.98, 13.58], [5.07, 1.03, 14.92], [3.43, 3.88, 14.92], [1.78, 1.03, 14.92], [0.0, 3.96, 14.98], [3.43, 1.98, 17.78], [-1.65, 4.91, 17.84], [0.0, 2.06, 17.84], [1.65, 4.91, 17.84], [0.0, 3.96, 19.18], [1.65, 3.01, 20.52], [0.0, 5.86, 20.52], [-1.65, 3.01, 20.52], [-3.43, 5.94, 20.58], [0.0, 3.96, 23.17], [5.14, 0.91, 23.48], [3.49, 3.99, 23.48], [1.65, 1.03, 23.48], [-3.43, 5.93, 24.87], [-1.71, 5.03, 26.34], [-0.07, 1.92, 26.33], [1.79, 4.91, 26.34], [3.43, 1.97, 25.76], [1.0, 1.13, 39.48], [-0.47, 1.41, 37.37], [1.0, 1.13, 35.2], [-0.47, 1.41, 33.0], [1.0, 1.12, 30.83], [-0.47, 1.42, 28.69], [5.4, 0.28, 39.48], [3.93, 0.56, 37.37], [5.4, 0.28, 35.2], [3.94, 0.56, 33.01], [5.41, 0.28, 30.83], [3.94, 0.58, 28.76], [3.94, 4.52, 39.48], [2.46, 4.8, 37.37], [3.94, 4.52, 35.2], [2.47, 4.8, 33.0], [3.93, 4.52, 30.83], [2.45, 4.8, 28.69], [-0.47, 5.37, 39.48], [-1.94, 5.65, 37.37], [-0.47, 5.37, 35.2], [-1.94, 5.65, 33.0], [-0.47, 5.37, 30.83], [-1.93, 5.65, 28.69], [1.49, 3.67, 39.48], [0.02, 3.96, 37.37], [1.49, 3.67, 35.2], [0.02, 3.95, 33.02], [1.48, 3.67, 30.83], [0.02, 3.96, 28.75], [3.45, 1.98, 39.48], [1.98, 2.26, 37.37], [3.45, 1.97, 35.2], [1.97, 2.26, 33.01], [3.44, 1.97, 30.81], [1.99, 2.25, 28.75], [-0.96, 2.82, 39.48], [4.42, 3.11, 37.37], [-0.96, 2.82, 35.2], [4.43, 3.11, 33.01], [-0.97, 2.83, 30.83], [4.41, 3.1, 28.75]], "largest_force_eV_per_A": 0.032}, "notes_on_the_results": {"warnings": ["The Fermi level has reached r²SCAN's own conduction band, whose carriers hold it back, so the barriers are less sure. The edges are read just behind the relaxed atoms."]}, "run_times": ["structure search with the learned potential PET-MAD and D3 (78 atoms): 178 s on 16 vCPUs (AMD EPYC).", "r²SCAN+rVV10 potentials and edges of a bulk crystal in our DFT code (9 atoms): 7 s on 16 vCPUs (AMD EPYC).", "HSE06 band edges of a bulk crystal in our DFT code (9 atoms): 12 s on 16 vCPUs (AMD EPYC).", "r²SCAN+rVV10 relaxation of a slab in our DFT code, 3 runs (36 to 78 atoms): 49 to 575 s each on 16 vCPUs (AMD EPYC).", "r²SCAN+rVV10 single point of a slab in our DFT code, 3 runs (36 to 78 atoms): 43 to 274 s each on 16 vCPUs (AMD EPYC, Intel Xeon)."]}